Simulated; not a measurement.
{"material": "I4/mmm WSi₂(001) on P-31m SrSb₂O₆(10-12)", "family": "metals on semiconductors and insulators", "design": {"substrate": "SrSb2O6", "film": "WSi2", "fit": 1}, "method": "One abrupt interface between two stoichiometric slabs in vacuum, at 0 K, with the film strained to the substrate. Indices are on the axes of each space group's standard setting. Each crystal was relaxed beforehand in r²SCAN+rVV10 in VASP. The learned potential PET-MAD ranked its faces and endings, and with D3 chose the arrangement, and but for magnetic metals and some other magnets set the film's thinning and inner displacements and each slab's far face, which DFT holds as they are. r²SCAN+rVV10 in our DFT code (PAW, 480 eV, dipole correction) relaxed up to 6 Å on each side of the interface, and the same atoms of each slab alone, for up to three pairs of endings. The values are those of the pair with the highest work of separation less the cost of its two cuts, which is the potential's less what the bare slabs gain in DFT. Band edges are those of the unstrained bulk crystals in HSE06, plus any spin–orbit shift from r²SCAN in VASP, lined up by the atoms' potentials in each slab's middle, and followed to the interface along any field there.", "check_against_measurements": {"summary": "The barriers were compared with published measurements on 249 pairs, whatever face was measured and with a pair's two barriers related by its measured gap, and were 0.45 eV off for electrons and 0.53 for holes (root mean square), with the largest misses on wide gaps. Their differences between two substrates under one metal beat predicting none, though for electrons only narrowly without the gaps of over 5 eV, but those between two metals on one substrate didn't: they were 0.44 eV off against 0.38, though 70% of those measured at 0.2 eV or more had the right sign. The works were compared with those of 62 pairs, mostly from liquid drops on ceramics or glass and then raised by 28% (the median by which the solid metals' calculated surface energies exceed their liquids' measured surface tensions), and were 0.76 J/m² too high on average, most of all on nitrides, SiC and diamond, and their differences were worse than predicting none (1.04 against 0.54 J/m²). The dipole is unchecked. Where two metals' barriers were calculated to differ by 0.65 eV or more, the measured difference was typically a third of that, so a ranking of metals is the calculation's, and may not hold in real contacts. The 25 electron barriers that were calculated at 0.6 eV or less, with 1.5 eV or more for holes, were 0.5 eV too low on average. About a fifth of the library was added after this comparison: most of its magnets, ordered alloys and semimetals, every crystal of over 24 atoms, and those with Pr, Nd or a noble gas. Eleven electron barriers with those metals, seven of them Cr's, were then 0.77 eV off, or 0.43 without Cr on BN, which was 2.2 eV too low. Three more were stopped unfinished.", "properties": {"electron barrier": {"bar": "missed, with an error in a change of substrate of 0.63 eV, against a bar of 0.40 and 1.31 for predicting no change", "least_change_taken_as_resolved": "0.65 eV"}, "hole barrier": {"bar": "missed, with an error in a change of substrate of 0.80 eV, against a bar of 0.40 and 1.71 for predicting no change", "least_change_taken_as_resolved": "0.8 eV"}}, "failed": {"a barrier's change between two metals on one substrate": "an error of 0.44 eV, against a bar of 0.40 and 0.38 for predicting no change", "work of separation": "an error in a change of 1.04 J/m², against a bar of 0.45 and 0.54 for predicting no change"}}, "known_limit": "Against measurements of liquid metals on crystals with a gap, this method's works of separation did worse than predicting no change. They are those of ideal, clean faces, and can be many times the measured ones, above all on diamond, SiC and nitrides.", "warnings": ["Nothing tests how far the two crystals would react in time, or whether this interface could be grown. Other faces, endings or oxygen contents can give very different values."], "caution": "Some of these results are doubtful; see the notes after them.", "substrate": {"formula": "SrSb2O6", "space_group": "P-31m", "lattice_lengths_A": [5.286, 5.286, 5.347], "face": "(10-12)", "cells_in_the_ending": 1, "outer_planes_before_relaxing": "SbO, O at 0.5 Å, SrO₂ at 1.0 Å, SbO at 1.6 Å", "on_the_relaxed_bare_face": "each element's outermost atom lies at a depth of 0.0 Å for O, 0.7 Å for Sb and 1.1 Å for Sr", "hse06_gap_eV": 4.86, "r2scan_rvv10_gap_without_spin_orbit_coupling_eV": 3.7, "spin_orbit_coupling_included": true, "bare_ionisation_energy_eV": 8.8, "bare_electron_affinity_eV": 3.95}, "film": {"formula": "WSi2", "space_group": "I4/mmm", "lattice_lengths_A": [3.204, 3.204, 7.795], "face": "(001)", "cells_in_the_ending": 1, "outer_planes_before_relaxing": "Si, W at 1.3 Å, Si at 2.6 Å", "on_the_relaxed_bare_face": "each element's outermost atom lies at a depth of 0.0 Å for Si and 1.2 Å for W", "note": "The lattice lengths are the unstrained crystal's, and the bare levels the strained film's.", "bare_work_function_eV": 4.6}, "fit": "10 cells of WSi₂(001) on 2 of SrSb₂O₆(10-12), with [3-10] along [1-210], in 112.1 Å² and 234 atoms; the film is strained by +4.7% and +4.4% in the plane and −1.5% along its normal", "values": {"electron_barrier_eV": 0.51, "hole_barrier_eV": 4.34, "work_of_separation_J_per_m2": 2.0, "shortest_distance_across_A": 1.64, "interface_dipole_eV": 0.14}, "standard_errors": {}, "definitions": {"electron_barrier_eV": "The substrate's conduction edge less the Fermi level.", "hole_barrier_eV": "The Fermi level less the substrate's valence edge.", "work_of_separation_J_per_m2": "The energy to part the interface into two relaxed slabs, with the film still strained.", "shortest_distance_across_A": "The shortest distance between an atom of the substrate and one of the film.", "interface_dipole_eV": "How far joining raises the film's levels against the substrate's, from where a common vacuum level puts them."}, "search": ["the learned potential PET-MAD, with D3's dispersion, relaxed 32 placings, and has a work of separation of 1.98 J/m² for this one", "SrSb₂O₆ ends, before relaxing and in one cell of its face, in SbO, O at 0.5 Å, SrO₂ at 1.0 Å, SbO at 1.6 Å", "WSi₂ ends, before relaxing and in one cell of its face, in Si, W at 1.3 Å, Si at 2.6 Å"], "other_endings": [], "bonding": "shortest distance across 1.64 Å (Si–O, the film's atom first); contacts within 1.17 times their covalent radii and 0.7 Å of both atoms' shortest: Si–O 5.4 per nm² at 1.64–1.68 Å, Si–Sb 0.9 per nm² at 2.68 Å, W–Sb 1.8 per nm² at 2.88–2.98 Å, Si–Sr 2.7 per nm² at 3.19–3.57 Å", "structure": {"cell_A": [[10.572, 0.0, 0.0], [0.0, 10.603, 0.0], [0.0, 0.0, 43.2]], "symbols": "O Sb O O Sr O O Sb O O Sb O O Sr O O Sb O O Sb O O Sr O O Sb O O Sb O O Sr O O Sb O O Sb O O Sr O O Sb O O Sb O O Sr O O Sb O O Sb O O Sr O O Sb O O Sb O O Sr O O Sb O O Sb O O Sr O O Sb O O Sb O O Sr O O Sb O O Sb O O Sr O O Sb O O Sb O O Sr O O Sb O O Sb O O Sr O O Sb O O Sb O O Sr O O Sb O O Sb O O Sr O O Sb O O Sb O O Sr O O Sb O Si W Si Si W Si Si W Si Si W Si Si W Si Si W Si Si W Si Si W Si Si W Si Si W Si Si W Si Si W Si Si W Si Si W Si Si W Si Si W Si Si W Si Si W Si Si W Si Si W Si Si W Si Si W Si Si W Si Si W Si Si W Si Si W Si Si W Si Si W Si Si W Si Si W Si", "substrate_atoms": 144, "positions_from_the_learned_potential_A": [[3.18, 9.72, 6.74], [2.91, 7.9, 7.4], [2.02, 6.42, 6.73], [1.01, 0.94, 7.54], [2.6, 4.29, 7.86], [4.48, 7.19, 8.07], [3.61, 1.9, 8.1], [2.61, 0.16, 8.38], [1.99, 8.86, 8.85], [0.6, 3.42, 9.0], [10.56, 1.49, 9.14], [4.27, 10.4, 9.44], [3.61, 4.82, 9.97], [10.56, 8.17, 10.1], [1.64, 0.8, 10.04], [1.0, 5.81, 10.51], [5.28, 4.1, 10.79], [4.62, 2.24, 10.91], [3.29, 7.29, 11.41], [2.63, 5.42, 11.6], [1.64, 3.71, 11.86], [1.0, 8.79, 12.27], [2.64, 1.44, 12.36], [4.29, 4.69, 12.44], [3.64, 9.76, 12.84], [2.64, 8.06, 13.12], [1.99, 6.18, 13.31], [0.65, 0.65, 13.71], [0.0, 9.38, 13.89], [4.29, 7.67, 14.18], [3.64, 2.14, 14.58], [-0.0, 5.39, 14.66], [1.65, 8.65, 14.75], [1.0, 3.11, 15.15], [5.29, 1.41, 15.43], [4.64, 10.14, 15.62], [3.29, 4.6, 16.02], [2.64, 2.73, 16.2], [1.65, 1.02, 16.49], [1.0, 6.09, 16.89], [2.64, 9.35, 16.97], [4.29, 2.0, 17.06], [3.64, 7.07, 17.45], [2.64, 5.36, 17.74], [1.99, 3.49, 17.93], [0.65, 8.56, 18.33], [0.0, 6.68, 18.51], [4.29, 4.98, 18.8], [3.64, 10.05, 19.2], [-0.0, 2.7, 19.28], [1.65, 5.95, 19.39], [0.98, 0.46, 19.86], [5.28, 9.3, 20.04], [4.6, 7.44, 20.25], [3.28, 1.97, 20.74], [2.67, 0.07, 20.84], [1.66, 8.97, 21.16], [1.09, 3.45, 21.86], [2.58, 6.61, 21.57], [4.29, 9.88, 21.68], [3.66, 4.43, 22.29], [2.76, 2.66, 22.56], [2.12, 0.78, 22.68], [0.51, 6.02, 23.2], [10.52, 4.15, 23.33], [4.47, 2.23, 23.41], [4.53, 7.55, 24.76], [10.54, 0.28, 23.54], [1.73, 3.25, 24.46], [0.03, 9.01, 24.86], [6.5, 6.8, 24.7], [4.83, 4.55, 24.92], [8.47, 9.72, 6.74], [8.2, 7.9, 7.4], [7.31, 6.42, 6.73], [6.3, 0.94, 7.54], [7.89, 4.29, 7.86], [9.77, 7.19, 8.07], [8.9, 1.9, 8.1], [7.9, 0.16, 8.38], [7.28, 8.86, 8.85], [5.89, 3.42, 9.0], [5.28, 1.49, 9.14], [9.56, 10.4, 9.44], [8.89, 4.82, 9.97], [5.27, 8.17, 10.1], [6.93, 0.8, 10.04], [6.29, 5.81, 10.51], [10.56, 4.1, 10.79], [9.91, 2.24, 10.91], [8.58, 7.29, 11.41], [7.92, 5.42, 11.6], [6.92, 3.71, 11.86], [6.28, 8.79, 12.27], [7.93, 1.44, 12.36], [9.58, 4.69, 12.44], [8.93, 9.76, 12.84], [7.93, 8.06, 13.12], [7.28, 6.18, 13.31], [5.94, 0.65, 13.71], [5.29, 9.38, 13.89], [9.58, 7.67, 14.18], [8.93, 2.14, 14.58], [5.29, 5.39, 14.66], [6.93, 8.65, 14.75], [6.28, 3.11, 15.15], [10.57, 1.41, 15.43], [9.92, 10.14, 15.62], [8.58, 4.6, 16.02], [7.93, 2.73, 16.2], [6.93, 1.02, 16.49], [6.28, 6.09, 16.89], [7.93, 9.35, 16.97], [9.58, 2.0, 17.06], [8.93, 7.07, 17.45], [7.93, 5.36, 17.74], [7.28, 3.49, 17.93], [5.94, 8.56, 18.33], [5.29, 6.68, 18.51], [9.58, 4.98, 18.8], [8.93, 10.05, 19.2], [5.29, 2.7, 19.28], [6.92, 5.94, 19.36], [6.27, 0.43, 19.82], [0.02, 9.32, 20.04], [9.98, 7.44, 20.26], [8.68, 1.86, 20.7], [7.93, 0.01, 20.83], [6.91, 8.92, 21.15], [6.34, 3.44, 21.47], [8.0, 6.57, 21.42], [9.56, 9.82, 21.66], [9.04, 4.36, 22.02], [7.97, 2.69, 22.36], [7.38, 0.78, 22.61], [6.05, 5.92, 22.95], [5.41, 4.03, 23.15], [9.6, 2.42, 23.57], [8.39, 7.12, 23.74], [5.33, 10.43, 23.81], [7.03, 3.29, 23.96], [6.94, 8.82, 24.88], [10.01, 7.01, 24.83], [9.31, 4.89, 24.84], [1.09, 6.33, 36.47], [2.15, 8.45, 35.31], [1.1, 6.33, 34.03], [2.16, 8.45, 32.76], [1.1, 6.33, 31.5], [2.16, 8.44, 30.22], [1.09, 6.34, 28.94], [2.15, 8.43, 27.72], [1.31, 6.29, 26.49], [2.15, 3.15, 36.47], [3.21, 5.27, 35.31], [2.15, 3.15, 34.03], [3.21, 5.27, 32.76], [2.16, 3.15, 31.5], [3.22, 5.27, 30.22], [2.21, 3.13, 28.9], [3.24, 5.25, 27.72], [2.06, 3.18, 26.23], [3.21, 10.57, 36.47], [4.27, 2.09, 35.31], [3.21, 10.57, 34.03], [4.27, 2.09, 32.76], [3.21, 10.57, 31.5], [4.26, 2.1, 30.21], [3.17, 10.58, 28.93], [4.24, 2.08, 27.65], [3.15, 10.54, 26.42], [8.49, 5.27, 36.47], [9.55, 7.39, 35.31], [8.5, 5.27, 34.03], [9.56, 7.39, 32.76], [8.5, 5.27, 31.5], [9.55, 7.39, 30.22], [8.48, 5.28, 28.92], [9.5, 7.36, 27.67], [8.72, 4.89, 26.42], [9.55, 2.09, 36.47], [0.04, 4.21, 35.31], [9.55, 2.09, 34.03], [0.04, 4.21, 32.76], [9.56, 2.09, 31.5], [0.06, 4.22, 30.24], [9.59, 2.11, 28.97], [0.14, 4.18, 27.77], [9.57, 2.13, 26.54], [0.04, 9.51, 36.47], [1.09, 1.03, 35.31], [0.04, 9.51, 34.03], [1.1, 1.03, 32.76], [0.04, 9.51, 31.5], [1.11, 1.03, 30.21], [0.02, 9.52, 28.96], [1.09, 1.01, 27.65], [0.06, 9.42, 26.49], [5.32, 4.21, 36.47], [6.38, 6.33, 35.31], [5.32, 4.21, 34.03], [6.38, 6.33, 32.76], [5.33, 4.21, 31.5], [6.38, 6.33, 30.2], [5.34, 4.22, 28.94], [6.41, 6.33, 27.59], [5.23, 4.16, 26.46], [6.38, 1.03, 36.47], [7.44, 3.15, 35.31], [6.38, 1.03, 34.03], [7.44, 3.15, 32.76], [6.38, 1.03, 31.5], [7.44, 3.16, 30.22], [6.36, 1.03, 28.97], [7.42, 3.15, 27.69], [6.41, 1.06, 26.54], [7.44, 8.45, 36.47], [8.49, 10.57, 35.31], [7.44, 8.45, 34.03], [8.5, 10.57, 32.76], [7.44, 8.45, 31.5], [8.49, 10.57, 30.23], [7.43, 8.44, 28.93], [8.52, 0.02, 27.72], [7.41, 8.79, 26.47], [4.27, 7.39, 36.47], [5.32, 9.51, 35.31], [4.27, 7.39, 34.03], [5.33, 9.51, 32.76], [4.27, 7.39, 31.5], [5.31, 9.5, 30.23], [4.3, 7.38, 28.92], [5.27, 9.56, 27.75], [4.17, 7.48, 26.38]], "relaxed_positions_A": [[3.18, 9.72, 6.74], [2.91, 7.9, 7.4], [2.02, 6.42, 6.73], [1.01, 0.94, 7.54], [2.6, 4.29, 7.86], [4.48, 7.19, 8.07], [3.61, 1.9, 8.1], [2.61, 0.16, 8.38], [1.99, 8.86, 8.85], [0.6, 3.42, 9.0], [10.56, 1.49, 9.14], [4.27, 10.4, 9.44], [3.61, 4.82, 9.97], [10.56, 8.17, 10.1], [1.64, 0.8, 10.04], [1.0, 5.81, 10.51], [5.28, 4.1, 10.79], [4.62, 2.24, 10.91], [3.29, 7.29, 11.41], [2.63, 5.42, 11.6], [1.64, 3.71, 11.86], [1.0, 8.79, 12.27], [2.64, 1.44, 12.36], [4.29, 4.69, 12.44], [3.64, 9.76, 12.84], [2.64, 8.06, 13.12], [1.99, 6.18, 13.31], [0.65, 0.65, 13.71], [0.0, 9.38, 13.89], [4.29, 7.67, 14.18], [3.64, 2.14, 14.58], [0.0, 5.39, 14.66], [1.65, 8.65, 14.75], [1.0, 3.11, 15.15], [5.29, 1.41, 15.43], [4.64, 10.14, 15.62], [3.29, 4.6, 16.02], [2.64, 2.73, 16.2], [1.65, 1.02, 16.49], [1.0, 6.09, 16.89], [2.64, 9.35, 16.97], [4.29, 2.0, 17.06], [3.64, 7.07, 17.45], [2.64, 5.36, 17.74], [1.99, 3.49, 17.93], [0.65, 8.56, 18.33], [0.0, 6.68, 18.51], [4.29, 4.98, 18.8], [3.64, 10.05, 19.2], [0.0, 2.7, 19.28], [1.64, 5.94, 19.38], [1.0, 0.45, 19.8], [5.29, 9.28, 20.05], [4.59, 7.43, 20.22], [3.28, 1.95, 20.68], [2.68, 0.06, 20.8], [1.66, 8.96, 21.1], [1.05, 3.28, 21.84], [2.41, 6.65, 21.69], [4.29, 9.84, 21.66], [3.58, 4.44, 22.32], [2.73, 2.63, 22.53], [2.21, 0.69, 22.62], [0.02, 6.61, 22.93], [10.46, 4.2, 23.38], [4.5, 2.22, 23.24], [4.4, 7.47, 24.73], [10.65, 0.42, 23.58], [2.01, 2.74, 24.47], [-0.06, 9.09, 24.8], [6.39, 6.83, 24.7], [4.73, 4.46, 24.92], [8.47, 9.72, 6.74], [8.2, 7.9, 7.4], [7.31, 6.42, 6.73], [6.3, 0.94, 7.54], [7.89, 4.29, 7.86], [9.77, 7.19, 8.07], [8.9, 1.9, 8.1], [7.9, 0.16, 8.38], [7.28, 8.86, 8.85], [5.89, 3.42, 9.0], [5.28, 1.49, 9.14], [9.56, 10.4, 9.44], [8.89, 4.82, 9.97], [5.27, 8.17, 10.1], [6.93, 0.8, 10.04], [6.29, 5.81, 10.51], [10.56, 4.1, 10.79], [9.91, 2.24, 10.91], [8.58, 7.29, 11.41], [7.92, 5.42, 11.6], [6.92, 3.71, 11.86], [6.28, 8.79, 12.27], [7.93, 1.44, 12.36], [9.58, 4.69, 12.44], [8.93, 9.76, 12.84], [7.93, 8.06, 13.12], [7.28, 6.18, 13.31], [5.94, 0.65, 13.71], [5.29, 9.38, 13.89], [9.58, 7.67, 14.18], [8.93, 2.14, 14.58], [5.29, 5.39, 14.66], [6.93, 8.65, 14.75], [6.28, 3.11, 15.15], [10.57, 1.41, 15.43], [9.92, 10.14, 15.62], [8.58, 4.6, 16.02], [7.93, 2.73, 16.2], [6.93, 1.02, 16.49], [6.28, 6.09, 16.89], [7.93, 9.35, 16.97], [9.58, 2.0, 17.06], [8.93, 7.07, 17.45], [7.93, 5.36, 17.74], [7.28, 3.49, 17.93], [5.94, 8.56, 18.33], [5.29, 6.68, 18.51], [9.58, 4.98, 18.8], [8.93, 10.05, 19.2], [5.29, 2.7, 19.28], [6.93, 5.95, 19.35], [6.27, 0.4, 19.77], [0.01, 9.33, 20.04], [9.95, 7.45, 20.21], [8.61, 1.88, 20.65], [7.92, 0.02, 20.83], [6.93, 8.91, 21.11], [6.32, 3.52, 21.44], [8.07, 6.56, 21.5], [9.58, 9.9, 21.66], [9.02, 4.33, 21.98], [7.93, 2.71, 22.35], [7.28, 0.8, 22.54], [5.99, 5.92, 22.97], [5.35, 4.03, 23.12], [9.45, 2.4, 23.56], [8.09, 7.44, 23.75], [5.26, 10.52, 23.78], [6.94, 3.26, 23.93], [6.62, 8.9, 25.09], [9.85, 7.11, 24.66], [8.81, 5.17, 24.8], [1.04, 6.3, 36.44], [2.1, 8.42, 35.28], [1.04, 6.3, 34.01], [2.1, 8.43, 32.73], [1.04, 6.31, 31.48], [2.11, 8.41, 30.2], [1.06, 6.3, 28.87], [2.11, 8.37, 27.67], [1.17, 6.26, 26.35], [2.1, 3.12, 36.44], [3.15, 5.24, 35.28], [2.1, 3.12, 34.01], [3.16, 5.25, 32.73], [2.1, 3.13, 31.48], [3.16, 5.25, 30.19], [2.14, 3.1, 28.87], [3.18, 5.2, 27.68], [2.12, 2.78, 26.14], [3.16, 10.54, 36.44], [4.21, 2.06, 35.28], [3.16, 10.55, 34.01], [4.22, 2.06, 32.73], [3.16, 10.55, 31.48], [4.2, 2.07, 30.19], [3.15, 10.52, 28.86], [4.2, 2.05, 27.61], [3.05, 10.5, 26.33], [8.44, 5.24, 36.44], [9.5, 7.36, 35.28], [8.44, 5.24, 34.01], [9.5, 7.37, 32.73], [8.45, 5.25, 31.48], [9.51, 7.37, 30.19], [8.46, 5.28, 28.9], [9.45, 7.39, 27.6], [8.6, 5.07, 26.42], [9.5, 2.06, 36.44], [-0.02, 4.18, 35.28], [9.5, 2.06, 34.01], [-0.01, 4.19, 32.73], [9.5, 2.07, 31.48], [0.01, 4.2, 30.2], [9.55, 2.11, 28.93], [0.08, 4.17, 27.66], [9.47, 2.13, 26.49], [-0.02, 9.48, 36.44], [1.04, 1.0, 35.28], [-0.01, 9.48, 34.01], [1.04, 1.0, 32.73], [-0.01, 9.49, 31.48], [1.06, 1.0, 30.19], [-0.05, 9.48, 28.92], [0.99, 0.96, 27.6], [0.14, 9.41, 26.42], [5.27, 4.18, 36.44], [6.33, 6.3, 35.28], [5.27, 4.18, 34.01], [6.33, 6.31, 32.73], [5.27, 4.19, 31.48], [6.33, 6.31, 30.19], [5.27, 4.19, 28.92], [6.35, 6.34, 27.53], [5.23, 4.16, 26.45], [6.33, 1.0, 36.44], [7.38, 3.12, 35.28], [6.33, 1.0, 34.01], [7.39, 3.13, 32.73], [6.33, 1.01, 31.48], [7.39, 3.15, 30.2], [6.33, 0.95, 28.94], [7.39, 3.2, 27.65], [6.36, 1.06, 26.55], [7.38, 8.42, 36.44], [8.44, 10.54, 35.28], [7.39, 8.42, 34.01], [8.45, 10.55, 32.73], [7.39, 8.43, 31.48], [8.44, 10.55, 30.21], [7.37, 8.43, 28.93], [8.44, 0.02, 27.7], [7.43, 8.7, 26.52], [4.21, 7.36, 36.44], [5.27, 9.48, 35.28], [4.21, 7.36, 34.01], [5.27, 9.49, 32.73], [4.22, 7.37, 31.48], [5.25, 9.47, 30.2], [4.25, 7.3, 28.89], [5.24, 9.48, 27.71], [4.05, 7.39, 26.36]], "largest_force_eV_per_A": 0.052}, "notes_on_the_results": {"warnings": ["The joined cell has rearranged, moving an atom of O in SrSb₂O₆ by 1.4 Å, and another search could end elsewhere.", "The crystals have begun to react or mix, and the values include that. These atoms have lost at least half of their shortest bonds to their own crystal, and are bonded to the other: 2 O of SrSb₂O₆ (from Sb to Si)."]}, "run_times": ["structure search with the learned potential PET-MAD and D3 (234 atoms): 748 s on 16 vCPUs (AMD EPYC).", "r²SCAN+rVV10 potentials and edges of a bulk crystal in our DFT code (9 atoms): 5 s on 16 vCPUs (AMD EPYC).", "HSE06 band edges of a bulk crystal in our DFT code (9 atoms): 9 s on 16 vCPUs (AMD EPYC).", "r²SCAN+rVV10 relaxation of a slab in our DFT code, 3 runs (90 to 234 atoms): 64 to 1,012 s each on 16 vCPUs (AMD EPYC, Intel Xeon).", "r²SCAN+rVV10 single point of a slab in our DFT code (234 atoms): 512 s on 60 vCPUs (Intel Xeon).", "r²SCAN+rVV10 single point of a slab in our DFT code, 2 runs (90 to 144 atoms): 96 to 224 s each on 16 vCPUs (AMD EPYC)."]}